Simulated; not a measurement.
{"formula": "Pt3AlSi5", "space_group": "C2/c", "property": "orbital make-up of the electronic states", "method": {"name": "r²SCAN, with Löwdin's projections of the states", "program": "our DFT code", "known_error": "In our tests on 61 crystals, our DFT code and VASP agreed within 0.05 eV on a centre and 1 point on a share nine times in ten, but another choice of orbitals often changes a share by 10 to 60% of itself, and typically moves a centre by 0.1 eV, or by 0.3 for an early metal's d and 0.7 for a metal's p."}, "notes": ["Our DFT code projects the states on free atoms' orbitals, made orthogonal by Löwdin's method, and our own script averages over energy, so counts and shares are approximate.", "A shell's centre is the mean energy of the middle 80% of its filled states, over all its element's atoms, and its marks are the means around their 10% and 90% points. Its count includes its share of the bonds, so a formally empty shell has one too.", "Energies are from the Fermi level, and states are counted down to −12 eV, or −17 for Al 3p and Si 3p. A shell may have gaps between its marks, so its centre is a mean and needn't be a level. Weight in a distant band can pull a mark far out, and the centre too.", "Densities of states are of both spins, and are converged to about 5%, except beside narrow peaks and in dips. Those at the Fermi level are averaged over about 0.1 eV, so beside a steep edge they take in its tail.", "The rest of the states lies in shells that aren't named, such as most elements' outer s, or in no orbital, as between the atoms. Most metals' empty p shells aren't projected on, so their neighbours' counts and shares take in part of that weight.", "These states are calculated without spin–orbit coupling, which would split Pt 5d."], "values": {"filled_shells": {"Pt 5d": {"electrons_per_atom": 8.9, "centre_eV": -5.52, "lower_mark_eV": -7.8, "upper_mark_eV": -3.2}, "Al 3p": {"electrons_per_atom": 2.1, "centre_eV": -5.25, "lower_mark_eV": -10.9, "upper_mark_eV": -1.2}, "Si 3p": {"electrons_per_atom": 2.7, "centre_eV": -4.89, "lower_mark_eV": -9.3, "upper_mark_eV": -1.3}}, "states_at_the_fermi_level_per_eV_per_atom": 0.15, "mean_states_per_eV_per_atom_in_ranges_from_the_fermi_level": {"−1.5 to 0 eV": 0.25, "−0.3 to 0 eV": 0.15, "0 to 0.3 eV": 0.14, "0 to 1.5 eV": 0.28}, "shares_at_the_fermi_level_percent": {"Si 3p": 47, "Pt 5d": 13, "Al 3p": 7, "the rest": 32}, "states_at_the_fermi_level_per_eV_per_atom_of_its_element": {"Pt 5d": 0.06, "Al 3p": 0.1, "Si 3p": 0.13}}, "structure": {"cell": {"a": 12.958, "b": 5.738, "c": 8.164, "beta": 108.77}, "sites": [["Pt", "4a", 0, 0, 0], ["Pt", "8f", 0.17, 0.4902, 0.3354], ["Al", "4e", 0, 0.7419, 0.25], ["Si", "4e", 0, 0.2466, 0.25], ["Si", "8f", 0.1637, 0.2541, 0.586], ["Si", "8f", 0.166, 0.2481, 0.0796]], "relaxed_in": "r²SCAN", "starting_structure": "a guess, made by putting other elements into another crystal's structure, and relaxing or resizing it with learned potentials"}, "ground_state": {"method": "r²SCAN", "program": "our DFT code", "energy_above_hull_meV_per_atom": 0, "magnetic_order": "none"}, "notes_on_the_results": {"notes": ["Within 1.5 eV of the Fermi level the density of states, per eV and atom and averaged over about 0.1 eV, is highest (0.46) at +1.20 eV. Within 1.5 eV of the Fermi level it is lowest (0.14) at +0.30 eV."]}, "run_times": {"this_property": ["Our DFT code, r²SCAN single point with density of states (18 atoms, 245 k-points, 1,521-point k-mesh for the density of states): 64 s on 16 vCPUs (AMD EPYC)."]}}